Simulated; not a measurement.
{"property": "local vibrational modes of a defect", "host": "diamond", "formula": "C", "defect": "Mg on a site of C paired with N on a site of C", "symbol": "Mg_C–N_C", "charge": "+1", "space_group_of_the_host": "Fd-3m", "series": ["Local modes of N on a site of C paired with another defect, in diamond", "Local modes of Mg_C–N_C in diamond, by charge", "Local modes of Mg_C–N_C(+1) across hosts"], "method": "Every value is calculated by DFT, and not measured, in the plane-wave PAW program VASP 6.6.1, and is in the meta-GGA r²SCAN unless it's under another method's name. The cell has 96 sites, on the lattice of r²SCAN in our DFT code, with one mean-value k-point, a cutoff of 500 eV and the PAW files C_GW_new, Mg and N_GW_new. Its charge has a uniform background, and its forces no correction for that. Each run began with a rough one in PBEsol, from neutral atoms, whose mismatch in charge can set off a BRMIX warning there. The form and spin that it starts from were the lowest at this charge in HSE06, in a search of many sites, shapes and spins in our DFT code, on an earlier build, in which this charge is stable for some Fermi levels. That leaves out states whose carrier spreads into the host's bands. Such a search misses a lower form in about 4% of cases. r²SCAN relaxed that start, and moved the light atom (N#1) by ±0.02 Å along three axes. The other force constants began as the perfect supercell's in r²SCAN, with guessed springs for new bonds. Those that a local mode needs were then calculated, by further moves along it, until at least 95% of it lay along calculated moves. That analysis is by our own code. To compare methods, the screened hybrid HSE06 and the GGAs PBEsol and RPBE were each set to relax the defect in that cell, and to move one light atom there along its stiffest axis. As a check, r²SCAN did the same in a larger cell, of 216 sites. All keep that one lattice. Each method's own would change its values. There is no dispersion term, spin–orbit coupling, temperature or zero-point expansion of the lattice.", "lab_check": "For modes of heavier atoms, r²SCAN passed a check against 45 measured lines in semiconductors, with none in an oxide. It found no mode for one. Its harmonic values of the rest were 2.0% off on average and 9% at worst, and its changes between defects in one host were 8% off, with the right sign in 269 of the 270 that were over 3%. HSE06 was about 2% off, and PBEsol and RPBE 3 to 4% too low. Over both H and heavier atoms, 45 isotope shifts were 4.6% off. Most of the measured lines were read in abstracts, reviews and tables, and no mode in a gap of the host's bands was among them.", "known_error": "In 95 defects in oxides, nitrides and other crystals with wide gaps, a cell of about twice this size changed local modes by 0.5% on average and 2.6% at most, but for one that relaxed otherwise. A 2×2×2 k-mesh changed those of about 120 defects by 0.2% on average and 3% at most. Harder PAW files at 950 eV changed 115 defects' modes by 0.5% on average and 7% at most. Moving every atom changed three defects' by at most 0.2%. A mode near a band's edge can count as local in one cell and not in another, and one can be missed if it's weakly localised, above all in a gap, or if it lies mostly on a displaced neighbour. Under 1,000 cm⁻¹ HSE06's values, which come from its forces, are now and then rough. ", "definitions": "A local mode here lies outside the perfect crystal's phonon bands (over 1% above their top, or in a gap and 2.5% clear of them), and has at least 30% of its kinetic energy on the light atoms and their neighbours. The defect's other atoms may have modes of their own, which are given apart, and only where they were calculated and lie over 2% above the bands. The point group is that of the atoms within about 3 Å of the defect, to 0.05 Å. Modes that it makes degenerate are given as one, at their mean, since the cell's shape and its k-points can split them, and can lower the point group too. Wavenumbers are harmonic unless they're called anharmonic, and are for each element's commonest isotope. Whether a mode shows in infrared absorption or Raman scattering isn't calculated. A light atom's force constants and own wavenumbers are with every other atom held, along its three principal axes, and aren't lines of a spectrum. Its quartiles are those of the wavenumbers among which its kinetic energy along that axis is shared once all atoms move. Inside the host's bands these are rough, since they rest mostly on the perfect crystal's force constants, and are no sharp lines. A small v is a vacancy.", "notes": ["In its shape's description a list of an atom's neighbours stops at twelve, so more can lie within its range of lengths."], "structure_in_r²SCAN": {"shape": "One Mg lies on a 4-fold site of C, with 1 N at 1.80 Å and 11 C at 1.86 to 2.56 Å. One N lies on a 4-fold site of C, with 3 C at 1.49 Å and 1 Mg at 1.80 Å. Those two atoms are 1.80 Å apart.", "point_group": "C3v", "atoms_Å": {"N#1": "0.000 0.000 0.000", "C#2": "-0.761 0.773 1.015", "C#3": "-0.768 -1.014 -0.772", "C#4": "1.017 0.769 -0.769", "Mg#5": "1.054 -1.026 1.034", "C#6": "2.117 -2.129 -0.015", "C#7": "-0.002 -2.116 2.112", "C#8": "2.125 0.022 2.130"}, "largest_force_left_eV/Å": 0.008}, "electrons_in_r²SCAN": {"net_spin_μB": 2, "moments_in_the_atoms'_spheres_μB": {"Mg#5": 0.12, "C#6": 0.3, "C#7": 0.3, "C#8": 0.32}, "least_gap_within_one_spin_at_the_k_point_eV": 1.34, "energies_of_other_net_spins_above_it_unrelaxed_eV": {"0 μB, with every electron paired (opposed spins weren't tried, and may lie lower)": 0.52, "4 μB": 4.88}}, "top_of_the_host's_phonon_bands_in_r²SCAN": "1349 cm⁻¹, from the force constants of a perfect cell of 216 sites.", "local_modes": "In r²SCAN none was found about N#1, whose motion is shared among the host's own modes, or only weakly localised.", "light_atoms_in_r²SCAN": [{"atom": "N#1", "neighbours_Å": {"C#2": 1.486, "C#3": 1.488, "C#4": 1.489, "Mg#5": 1.798}, "principal_axes": [{"axis": "-0.62 0.55 -0.56", "force_constant_eV/Å²": 48.6, "own_wavenumber_cm⁻¹": 971, "quartiles_cm⁻¹": [790, 1060, 1110]}, {"axis": "-0.32 0.47 0.82", "force_constant_eV/Å²": 41.5, "own_wavenumber_cm⁻¹": 897, "quartiles_cm⁻¹": [590, 880, 1100]}, {"axis": "0.71 0.69 -0.11", "force_constant_eV/Å²": 41.0, "own_wavenumber_cm⁻¹": 892, "quartiles_cm⁻¹": [650, 860, 1100]}]}], "own_wavenumber_of_N#1_along_its_stiffest_axis": {"by_method_cm⁻¹": {"r²SCAN": 971, "HSE06": 972, "PBEsol": 941, "RPBE": 948, "r²SCAN in the larger cell": 971}, "methods'_range_as_%_of_their_mean": 3.2}, "bonds_by_method_Å": {"mean from N#1 to C#2, C#3 and C#4": {"r²SCAN": 1.488, "HSE06": 1.484, "PBEsol": 1.485, "RPBE": 1.488, "r²SCAN in the larger cell": 1.489}}, "host_crystal": {"primitive_cell_Å": ["0.0000 1.7799 -1.7799", "-1.7799 -1.7799 0.0000", "0.0000 1.7799 1.7799"], "supercell_matrices": {"96 sites": [[2, 4, 4], [0, 4, 1], [-2, 0, 3]]}}, "run_times": ["r²SCAN relaxation, force constants and local modes, in VASP, in the small cell (96 atoms): 1,496 s on 16 vCPUs (AMD EPYC).", "HSE06 relaxation and displacements, in VASP, in the small cell (96 atoms): 775 s on 32 vCPUs (AMD EPYC).", "PBEsol relaxation and displacements, in VASP, in the small cell (96 atoms): 430 s on 16 vCPUs (AMD EPYC).", "RPBE relaxation and displacements, in VASP, in the small cell (96 atoms): 302 s on 16 vCPUs (AMD EPYC).", "r²SCAN relaxation and displacements, in VASP, in the main cell (216 atoms): 3,122 s on 16 vCPUs (AMD EPYC).", "r²SCAN single point at another spin, in VASP, in the small cell, 2 runs (96 atoms): 155 to 172 s each on 16 vCPUs (AMD EPYC)."]}